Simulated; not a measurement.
{"material": "R-3 NaBiO₃(0001) on C2/m NiPS₃(001)", "family": "junctions of semiconductors and insulators", "design": {"substrate": "NiPS3", "film": "NaBiO3", "fit": 1}, "method": "One abrupt interface between two stoichiometric slabs in vacuum, at 0 K, with the film strained to the substrate. Indices are on the axes of each space group's standard setting. Each crystal was relaxed beforehand in r²SCAN+rVV10 in VASP. The learned potential PET-MAD ranked its faces and endings, and with D3 chose the arrangement, and but for magnetic metals and some other magnets set the film's thinning and inner displacements and each slab's far face, which DFT holds as they are. r²SCAN+rVV10 in our DFT code (PAW, 480 eV, dipole correction) relaxed up to 6 Å on each side of the interface, and the same atoms of each slab alone, for up to three pairs of endings. The values are those of the pair with the highest work of separation less the cost of its two cuts, which is the potential's less what the bare slabs gain in DFT. Band edges are those of the unstrained bulk crystals in HSE06, plus any spin–orbit shift from r²SCAN in VASP, lined up by the atoms' potentials in each slab's middle, and followed to the interface along any field there.", "check_against_measurements": {"summary": "The valence offsets were compared with published measurements on 103 pairs, whatever face was measured, and the conduction offsets on 40, many of them derived from measured gaps. They were 0.91 and 0.93 eV off (root mean square). Half of the valence offsets were within 0.38 eV, but 19 missed by over 1 eV, and the worst by 3.9 eV. Sorted afterwards, those with a face that is said to be made neutral by a partly filled plane, or with a warning of a field, did no better than predicting no change, and those with a gap of over 6 eV were about 1.2 eV off. The work and the dipole are unchecked. About a fifth of the library was added after this comparison: most of its magnets, ordered alloys and semimetals, every crystal of over 24 atoms, and those with Pr, Nd or a noble gas.", "properties": {"valence offset": {"bar": "missed, with a mean error in a change of 0.92 eV, against a bar of 0.35 and 1.76 for predicting no change", "least_change_taken_as_resolved": "0.95 eV"}, "conduction offset": {"bar": "missed, with a mean error in a change of 0.70 eV, against a bar of 0.35 and 1.42 for predicting no change", "least_change_taken_as_resolved": "0.95 eV"}}}, "known_limit": "Our DFT code often warns that a k-mesh, which is shifted off Γ, lacks the crystal's symmetry. For 107 bulk crystals with that warning, the HSE06 gaps were within 0.1 eV of VASP's. Its effect on the slabs is untested.", "warnings": ["HSE06 can miss a magnet's gap by over 1 eV. It makes those of iron(III)'s and chromium(III)'s oxides too wide, and those of manganese(II)'s compounds too narrow.", "Nothing tests how far the two crystals would react in time, or whether this interface could be grown. Other faces, endings or oxygen contents can give very different values."], "substrate": {"formula": "NiPS3", "space_group": "C2/m", "lattice_lengths_A": [5.801, 10.041, 6.612], "face": "(001)", "cells_in_the_ending": 1, "outer_planes_before_relaxing": "S₆, P₂ at 0.5 Å, Ni₄ at 1.5 Å, P₂ at 2.6 Å", "on_the_relaxed_bare_face": "each element's outermost atom lies at a depth of 0.0 Å for S, 0.5 Å for P and 1.5 Å for Ni", "space_group_note": "The group is that without the spins. The cell was relaxed in a magnetic order of lower symmetry.", "hse06_gap_eV": 2.99, "r2scan_rvv10_gap_without_spin_orbit_coupling_eV": 1.57, "spin_orbit_coupling_included": false, "bare_ionisation_energy_eV": 6.81, "bare_electron_affinity_eV": 3.82}, "film": {"formula": "NaBiO3", "space_group": "R-3", "lattice_lengths_A": [5.579, 5.579, 15.631], "face": "(0001)", "cells_in_the_ending": 1, "outer_planes_before_relaxing": "Na, O₃ at 1.0 Å, Bi at 2.0 Å, Bi at 2.4 Å", "on_the_relaxed_bare_face": "each element's outermost atom lies at a depth of 0.0 Å for Na, 0.6 Å for O and 1.6 Å for Bi", "note": "The lattice lengths are the unstrained crystal's, and the bare levels the strained film's.", "hse06_gap_eV": 2.64, "r2scan_rvv10_gap_without_spin_orbit_coupling_eV": 1.68, "spin_orbit_coupling_included": true, "bare_ionisation_energy_eV": 7.41, "bare_electron_affinity_eV": 4.78}, "fit": "2 cells of NaBiO₃(0001) on 1 of NiPS₃(001), with [1-210] along [100], in 58.2 Å² and 160 atoms; the film is strained by +4.0% and +3.9% in the plane and −2.7% along its normal", "values": {"valence_offset_eV": -0.98, "conduction_offset_eV": -1.34, "work_of_separation_J_per_m2": 0.35, "shortest_distance_across_A": 3.05, "interface_dipole_eV": -0.38, "alignment": "staggered (type II), with the lower conduction edge in NaBiO₃ and the higher valence edge in NiPS₃"}, "standard_errors": {}, "definitions": {"valence_offset_eV": "The film's valence edge less the substrate's.", "conduction_offset_eV": "The film's conduction edge less the substrate's.", "work_of_separation_J_per_m2": "The energy to part the interface into two relaxed slabs, with the film still strained.", "shortest_distance_across_A": "The shortest distance between an atom of the substrate and one of the film.", "interface_dipole_eV": "How far joining raises the film's levels against the substrate's, from where a common vacuum level puts them."}, "search": ["the learned potential PET-MAD, with D3's dispersion, relaxed 32 placings, and has a work of separation of 0.39 J/m² for this one", "NiPS₃ ends, before relaxing and in one cell of its face, in S₆, P₂ at 0.5 Å, Ni₄ at 1.5 Å, P₂ at 2.6 Å", "NaBiO₃ ends, before relaxing and in one cell of its face, in Na, O₃ at 1.0 Å, Bi at 2.0 Å, Bi at 2.4 Å", "the potential has no spin, and was given Mg in place of Ni", "in the search, magnetic NiPS₃ kept its bulk's structure throughout"], "other_endings": [], "bonding": "shortest distance across 3.05 Å (Na–S, the film's atom first); contacts within 1.17 times their covalent radii and 0.7 Å of both atoms' shortest: Na–S 10.3 per nm² at 3.05–3.07 Å", "magnetism": ["bulk NiPS₃ is antiferromagnetic, with 1.4 µB on Ni, which came lowest from 10 collinear starts in VASP's r²SCAN before it was relaxed, though another nearly ties with it; longer and non-collinear orders weren't tried, and the real crystal's may differ", "in our DFT code's spheres, which differ from VASP's, its magnetic atoms nearest the interface have 1.4 µB on Ni, against 1.4 µB on Ni at the bare face; inside the slab they have 1.4 µB on Ni", "NiPS₃'s cells are counted as magnetic ones, and its slab's moments needn't cancel", "with spins started as in the bulk, the joined cell has 0.0 µB, and its parts 0.0"], "moments_of_the_structures_atoms_bohr_magnetons": [0.0, -0.0, 0.07, -0.07, -0.07, 0.07, 0.0, 0.0, 1.39, -1.39, -1.39, 1.39, 0.0, 0.0, -0.07, 0.07, 0.07, -0.07, -0.0, 0.0, 0.0, 0.0, 0.07, -0.07, -0.07, 0.07, -0.0, 0.0, 1.39, -1.39, -1.39, 1.39, 0.0, -0.0, -0.07, 0.07, 0.07, -0.07, -0.0, -0.0, 0.0, -0.0, 0.07, -0.07, -0.07, 0.07, 0.0, -0.0, 1.39, -1.39, -1.39, 1.39, 0.0, -0.0, -0.07, 0.07, 0.07, -0.07, -0.0, 0.0, 0.0, -0.0, 0.07, -0.07, -0.07, 0.07, -0.0, 0.0, 1.38, -1.39, -1.38, 1.39, -0.0, 0.0, -0.07, 0.07, 0.07, -0.07, -0.0, 0.0, -0.0, -0.0, -0.0, -0.0, -0.0, 0.0, 0.0, 0.0, -0.0, -0.0, 0.0, -0.0, 0.0, -0.0, 0.0, 0.0, -0.0, -0.0, -0.0, 0.0, -0.0, 0.0, 0.0, -0.0, -0.0, 0.0, 0.0, 0.0, -0.0, -0.0, 0.0, 0.0, -0.0, -0.0, -0.0, -0.0, -0.0, 0.0, -0.0, 0.0, 0.0, 0.0, -0.0, 0.0, 0.0, 0.0, 0.0, 0.0, 0.0, 0.0, 0.0, 0.0, 0.0, -0.0, -0.0, -0.0, 0.0, 0.0, -0.0, 0.0, 0.0, -0.0, -0.0, 0.0, -0.0, -0.0, -0.0, -0.0, 0.0, 0.0, -0.0, -0.0, 0.0, 0.0, 0.0, 0.0, 0.0, -0.0, 0.0, -0.0], "structure": {"cell_A": [[5.801, 0.0, 0.0], [0.0, 10.041, 0.0], [0.0, 0.0, 57.6]], "symbols": "S S S S S S P P Ni Ni Ni Ni P P S S S S S S S S S S S S P P Ni Ni Ni Ni P P S S S S S S S S S S S S P P Ni Ni Ni Ni P P S S S S S S S S S S S S P P Ni Ni Ni Ni P P S S S S S S Na O O O Bi Bi O O O Na Na O O O Bi Bi O O O Na Na O O O Bi Bi O O O Na Na O O O Bi Bi O O O Na Na O O O Bi Bi O O O Na Na O O O Bi Bi O O O Na Na O O O Bi Bi O O O Na Na O O O Bi Bi O O O Na", "substrate_atoms": 80, "positions_from_the_learned_potential_A": [[2.44, 7.53, 7.23], [5.34, 2.51, 7.23], [5.41, 9.25, 7.24], [5.41, 5.81, 7.24], [2.51, 4.23, 7.24], [2.51, 0.79, 7.24], [4.42, 7.53, 7.68], [1.52, 2.51, 7.68], [4.41, 0.84, 8.76], [4.41, 4.18, 8.76], [1.51, 5.86, 8.76], [1.51, 9.2, 8.76], [4.41, 7.53, 9.84], [1.5, 2.51, 9.84], [3.42, 5.81, 10.28], [3.42, 9.25, 10.28], [0.52, 0.79, 10.28], [0.52, 4.23, 10.28], [0.59, 7.53, 10.29], [3.49, 2.51, 10.29], [4.35, 7.53, 13.56], [1.45, 2.51, 13.56], [1.52, 9.25, 13.56], [1.52, 5.81, 13.56], [4.42, 4.23, 13.56], [4.42, 0.79, 13.56], [0.53, 7.53, 14.01], [3.43, 2.51, 14.01], [0.52, 0.84, 15.09], [0.52, 4.18, 15.09], [3.43, 5.86, 15.09], [3.43, 9.2, 15.09], [0.52, 7.53, 16.17], [3.42, 2.51, 16.17], [5.33, 5.81, 16.61], [5.33, 9.25, 16.61], [2.43, 0.79, 16.61], [2.43, 4.23, 16.61], [2.5, 7.53, 16.62], [5.4, 2.51, 16.62], [0.46, 7.53, 19.89], [3.36, 2.51, 19.89], [3.43, 9.25, 19.89], [3.43, 5.81, 19.89], [0.53, 4.23, 19.89], [0.53, 0.79, 19.89], [2.44, 7.53, 20.34], [5.35, 2.51, 20.34], [2.44, 0.84, 21.42], [2.44, 4.18, 21.42], [5.34, 5.86, 21.42], [5.34, 9.2, 21.42], [2.43, 7.53, 22.5], [5.33, 2.51, 22.5], [1.44, 5.81, 22.94], [1.44, 9.25, 22.94], [4.34, 0.79, 22.94], [4.34, 4.23, 22.94], [4.41, 7.53, 22.95], [1.51, 2.51, 22.95], [2.38, 7.53, 26.22], [5.28, 2.51, 26.22], [5.35, 9.25, 26.22], [5.35, 5.81, 26.22], [2.45, 4.23, 26.22], [2.45, 0.79, 26.22], [4.36, 7.53, 26.67], [1.46, 2.51, 26.67], [4.35, 0.84, 27.75], [4.35, 4.18, 27.75], [1.45, 5.86, 27.75], [1.45, 9.2, 27.75], [4.34, 7.53, 28.83], [1.44, 2.51, 28.83], [3.35, 5.81, 29.27], [3.35, 9.25, 29.27], [0.45, 0.79, 29.27], [0.45, 4.23, 29.27], [0.53, 7.53, 29.28], [3.43, 2.51, 29.28], [1.42, 5.87, 50.37], [0.34, 7.8, 49.81], [3.18, 8.99, 49.82], [0.73, 0.81, 49.82], [4.32, 7.54, 48.75], [1.42, 9.21, 48.59], [5.38, 8.94, 47.51], [2.58, 7.76, 47.51], [5.0, 5.92, 47.51], [4.32, 0.85, 46.57], [4.32, 7.54, 45.58], [3.28, 9.54, 44.71], [0.24, 0.64, 44.7], [0.74, 7.45, 44.69], [1.42, 9.22, 43.71], [4.32, 0.85, 43.35], [2.46, 0.53, 42.35], [5.51, 9.43, 42.36], [2.11, 7.64, 42.37], [4.33, 7.54, 41.48], [1.42, 9.22, 40.51], [3.28, 6.19, 39.64], [0.24, 7.33, 39.63], [3.64, 9.12, 39.62], [4.32, 0.85, 38.64], [4.32, 7.54, 38.28], [2.46, 7.22, 37.29], [5.51, 6.08, 37.3], [5.01, 9.31, 37.31], [1.43, 9.21, 36.46], [1.45, 5.88, 35.43], [0.39, 7.82, 34.51], [3.19, 9.01, 34.51], [0.76, 0.8, 34.5], [4.35, 7.55, 33.43], [1.45, 9.22, 33.26], [5.43, 8.95, 32.2], [2.59, 7.78, 32.2], [5.03, 5.91, 32.2], [4.35, 0.85, 31.66], [4.32, 0.84, 50.37], [3.24, 2.78, 49.81], [0.28, 3.97, 49.82], [3.63, 5.83, 49.82], [1.42, 2.52, 48.75], [4.32, 4.19, 48.59], [2.48, 3.92, 47.51], [5.48, 2.74, 47.51], [2.1, 0.9, 47.51], [1.42, 5.87, 46.57], [1.42, 2.52, 45.58], [0.38, 4.52, 44.71], [3.14, 5.66, 44.7], [3.64, 2.43, 44.69], [4.32, 4.2, 43.71], [1.42, 5.87, 43.35], [5.37, 5.55, 42.35], [2.61, 4.41, 42.36], [5.01, 2.62, 42.37], [1.43, 2.52, 41.48], [4.32, 4.2, 40.51], [0.38, 1.17, 39.64], [3.14, 2.31, 39.63], [0.74, 4.1, 39.62], [1.42, 5.87, 38.64], [1.42, 2.52, 38.28], [5.37, 2.2, 37.29], [2.61, 1.06, 37.3], [2.11, 4.29, 37.31], [4.33, 4.19, 36.46], [4.35, 0.86, 35.43], [3.29, 2.8, 34.51], [0.29, 3.99, 34.51], [3.66, 5.82, 34.51], [1.45, 2.53, 33.43], [4.35, 4.2, 33.26], [2.53, 3.93, 32.2], [5.49, 2.76, 32.2], [2.13, 0.89, 32.2], [1.45, 5.87, 31.66]], "relaxed_positions_A": [[2.44, 7.53, 7.23], [5.34, 2.51, 7.23], [5.41, 9.25, 7.24], [5.41, 5.81, 7.24], [2.51, 4.23, 7.24], [2.51, 0.79, 7.24], [4.42, 7.53, 7.68], [1.52, 2.51, 7.68], [4.41, 0.84, 8.76], [4.41, 4.18, 8.76], [1.51, 5.86, 8.76], [1.51, 9.2, 8.76], [4.41, 7.53, 9.84], [1.5, 2.51, 9.84], [3.42, 5.81, 10.28], [3.42, 9.25, 10.28], [0.52, 0.79, 10.28], [0.52, 4.23, 10.28], [0.59, 7.53, 10.29], [3.49, 2.51, 10.29], [4.35, 7.53, 13.56], [1.45, 2.51, 13.56], [1.52, 9.25, 13.56], [1.52, 5.81, 13.56], [4.42, 4.23, 13.56], [4.42, 0.79, 13.56], [0.53, 7.53, 14.01], [3.43, 2.51, 14.01], [0.52, 0.84, 15.09], [0.52, 4.18, 15.09], [3.43, 5.86, 15.09], [3.43, 9.2, 15.09], [0.52, 7.53, 16.17], [3.42, 2.51, 16.17], [5.33, 5.81, 16.61], [5.33, 9.25, 16.61], [2.43, 0.79, 16.61], [2.43, 4.23, 16.61], [2.5, 7.53, 16.62], [5.4, 2.51, 16.62], [0.46, 7.53, 19.89], [3.36, 2.51, 19.89], [3.43, 9.25, 19.89], [3.43, 5.81, 19.89], [0.53, 4.23, 19.89], [0.53, 0.79, 19.89], [2.44, 7.53, 20.34], [5.35, 2.51, 20.34], [2.44, 0.84, 21.42], [2.44, 4.18, 21.42], [5.34, 5.86, 21.42], [5.34, 9.2, 21.42], [2.43, 7.53, 22.5], [5.33, 2.51, 22.5], [1.44, 5.81, 22.94], [1.44, 9.25, 22.94], [4.34, 0.79, 22.94], [4.34, 4.23, 22.94], [4.41, 7.53, 22.95], [1.51, 2.51, 22.95], [2.37, 7.54, 26.21], [5.27, 2.51, 26.21], [5.35, 9.25, 26.22], [5.34, 5.81, 26.22], [2.45, 4.23, 26.22], [2.44, 0.79, 26.22], [4.36, 7.53, 26.67], [1.46, 2.51, 26.67], [4.35, 0.84, 27.73], [4.35, 4.18, 27.74], [1.45, 5.86, 27.73], [1.45, 9.2, 27.74], [4.35, 7.53, 28.84], [1.45, 2.51, 28.84], [3.35, 5.81, 29.26], [3.35, 9.26, 29.26], [0.45, 0.79, 29.26], [0.45, 4.24, 29.26], [0.54, 7.53, 29.27], [3.44, 2.51, 29.27], [1.42, 5.87, 50.38], [0.34, 7.8, 49.82], [3.18, 8.99, 49.82], [0.73, 0.81, 49.82], [4.32, 7.54, 48.76], [1.42, 9.22, 48.59], [5.38, 8.94, 47.51], [2.58, 7.76, 47.51], [5.0, 5.92, 47.51], [4.32, 0.85, 46.58], [4.32, 7.54, 45.59], [3.29, 9.54, 44.71], [0.24, 0.64, 44.7], [0.74, 7.45, 44.7], [1.43, 9.22, 43.72], [4.32, 0.85, 43.36], [2.47, 0.53, 42.36], [5.51, 9.43, 42.37], [2.11, 7.64, 42.38], [4.33, 7.54, 41.49], [1.42, 9.22, 40.52], [3.29, 6.19, 39.64], [0.24, 7.33, 39.64], [3.64, 9.12, 39.63], [4.33, 0.85, 38.65], [4.32, 7.54, 38.29], [2.47, 7.22, 37.29], [5.51, 6.08, 37.3], [5.01, 9.31, 37.31], [1.43, 9.21, 36.45], [1.45, 5.87, 35.43], [0.39, 7.82, 34.51], [3.19, 9.01, 34.51], [0.76, 0.8, 34.51], [4.35, 7.55, 33.44], [1.45, 9.22, 33.25], [5.42, 8.95, 32.2], [2.59, 7.77, 32.21], [5.03, 5.92, 32.21], [4.35, 0.85, 31.66], [4.32, 0.85, 50.38], [3.24, 2.78, 49.82], [0.28, 3.97, 49.82], [3.63, 5.83, 49.82], [1.42, 2.52, 48.76], [4.32, 4.2, 48.59], [2.48, 3.92, 47.51], [5.48, 2.74, 47.51], [2.1, 0.9, 47.51], [1.42, 5.87, 46.58], [1.42, 2.52, 45.59], [0.39, 4.52, 44.71], [3.14, 5.66, 44.7], [3.64, 2.43, 44.7], [4.33, 4.2, 43.72], [1.42, 5.87, 43.36], [5.37, 5.55, 42.36], [2.61, 4.41, 42.37], [5.01, 2.62, 42.38], [1.43, 2.52, 41.49], [4.32, 4.2, 40.52], [0.39, 1.17, 39.64], [3.14, 2.31, 39.64], [0.74, 4.1, 39.63], [1.43, 5.87, 38.65], [1.42, 2.52, 38.29], [5.37, 2.2, 37.29], [2.61, 1.06, 37.3], [2.11, 4.29, 37.31], [4.33, 4.19, 36.45], [4.35, 0.85, 35.43], [3.29, 2.8, 34.51], [0.29, 3.99, 34.51], [3.66, 5.82, 34.51], [1.45, 2.53, 33.44], [4.35, 4.2, 33.25], [2.52, 3.93, 32.21], [5.49, 2.75, 32.2], [2.13, 0.89, 32.2], [1.45, 5.87, 31.66]], "largest_force_eV_per_A": 0.055}, "run_times": ["structure search with the learned potential PET-MAD and D3 (160 atoms): 353 s on 16 vCPUs (AMD EPYC).", "r²SCAN+rVV10 potentials and edges of a bulk crystal in our DFT code, 2 runs (10 to 20 atoms): 9 to 22 s each on 16 vCPUs (AMD EPYC).", "HSE06 band edges of a bulk crystal in our DFT code, 2 runs (10 to 20 atoms): 9 to 23 s each on 16 vCPUs (AMD EPYC).", "r²SCAN+rVV10 relaxation of a slab in our DFT code, 3 runs (80 to 160 atoms): 82 to 735 s each on 16 vCPUs (AMD EPYC, Intel Xeon).", "r²SCAN+rVV10 single point of a slab in our DFT code, 3 runs (80 to 160 atoms): 55 to 394 s each on 16 vCPUs (AMD EPYC, Intel Xeon)."]}